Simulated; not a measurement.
{"title": "Native point defects in Ni2Si", "crystal": {"formula": "Ni2Si", "structure": "δ phase", "space group": "Pnma (62)", "r²SCAN conventional cell's edges in Å, and its angles": [4.932, 3.698, 7.009, 90.0, 90.0, 90.0]}, "method": "Plane-wave PAW DFT in our DFT code, in a periodic cell of 144 sites, at the perfect crystal's lattice at 0 K, with no spin–orbit coupling or zero-point energy. The learned potential PET-MAD proposed the starting structures, and gives none of the values. Structures and vibrations are r²SCAN's, without spin, with 0.25 eV of Gaussian smearing and k-points about 0.26 Å⁻¹ apart. Energies are single points on an interpolated mesh that is three times as fine, extrapolated from 0.15 eV of smearing to none, each with a search for lower electronic and magnetic states at 0.32 Å⁻¹. PBEsol and RPBE take those structures, scaled to their own volumes of the crystal. The smooth cutoff's middle is 480 eV in r²SCAN and 360 eV in the others. Each energy is corrected to zero pressure, by r²SCAN's stress and bulk modulus. The vibrations of 4 higher forms were run separately, in 66 minutes on an H100, and aren't among its listed runs.", "lab_check": "This method missed its lab check. The main method differed from the measured values of 12 energies of vacancies' formation and migration by 12% on average; 5 elements' activation energies of self-diffusion by 3% on average; 5 elements' diffusion coefficients at high temperatures by a factor of 6.9 on average (all too low); 7 tracers' activation energies in compounds by 27% on average (5 too high); and 4 tracers' diffusion coefficients in compounds by a factor of 110 on average (all too low). Those are in Al, Co, Cu, Mo, MoSi2, Ni2Si, Ni3Al, NiAl, TiAl and W, and we found no firm value for Ru, Rh or Ir. Only the compounds' tracers were outside our limits. Compounds were taken as exactly stoichiometric, though a slight excess of one element can move their energies by more than these misses.", "our_tests": "In r²SCAN, in five or six crystals of high symmetry, cells of over twice the size moved 24 single defects' formation energies by 2% on average (0.13 eV at most), and 10 vacancies' barriers by 2% (0.08 eV). One of those cells' 9 searches for an interstitial missed its lowest form, by 0.2 eV. Denser k-points moved such energies by under 1% on average, and prefactors by up to threefold. A second search, on another potential, repeated 20 of 20 defects' barriers, and VASP's single points differed on 13 by under 1% on average (0.04 eV at most). A search can still miss a lower form or route. ", "about": "Defects are dilute and in equilibrium, which a real film may be far from at 400 °C or less. All methods take their entropies from r²SCAN's classical harmonic vibrations, with any under 1.0 THz raised to that, and with an even thermal expansion to first order. Electrons' and spins' entropies are left out. A compound's formation energies are effective ones: the slope of the Arrhenius plot of a defect's number at 300 °C, at a fixed composition, which is about zero for the defect that holds an excess. An excess of either element is held in solution, though a real crystal may shed it as another phase. Lengths are in Å, volumes in Å³, charges in e and moments in μB. Bader charges are rough, and are left out where the program found their basins unstable.", "search": "Each unlike site's vacancy or antisite was shaken, and an extra atom was tried in the holes and as dumbbells. DFT relaxed the lowest few of each. A compound's vacancy may fall lower by taking in an atom of the other element, which isn't sought here.", "supercell": [[9.8632, 0.0, 7.0088], [9.8632, 0.0, -7.0088], [0.0, 11.0927, -7.0088]], "perfect crystal, in r²SCAN": {"Si": {"mean Bader charge": 0.57, "mean Bader volume": 10.3}, "Ni": {"mean Bader charge": -0.28, "mean Bader volume": 10.85}}, "sets of far-apart defects that keep the composition, eV": {"the vacancies of one formula unit": {"r²SCAN": 2.71, "PBEsol": 2.93, "RPBE": 2.46}, "one antisite of each kind": {"r²SCAN": 3.34, "PBEsol": 3.24, "RPBE": 3.05}, "Ni's vacancy and interstitial": {"r²SCAN": 4.2, "PBEsol": 4.21, "RPBE": 3.8}, "Si's vacancy and interstitial": {"r²SCAN": 5.79, "PBEsol": 5.92, "RPBE": 5.11}}, "defects": [{"defect": "Ni vacancy", "stoichiometric": {"effective formation energy, eV": {"r²SCAN": 0.87, "PBEsol": 0.9, "RPBE": 0.8}, "log10 of its share of the sites at 400 °C": {"r²SCAN": -6.8, "PBEsol": -7.0, "RPBE": -6.3}}, "0.2 at.% more Ni": {"effective formation energy, eV": {"r²SCAN": 1.16, "PBEsol": 1.2, "RPBE": 1.07}, "log10 of its share of the sites at 400 °C": {"r²SCAN": -8.3, "PBEsol": -8.6, "RPBE": -7.6}}, "0.2 at.% more Si": {"effective formation energy, eV": {"r²SCAN": 0.01, "PBEsol": 0.1, "RPBE": 0.02}, "log10 of its share of the sites at 400 °C": {"r²SCAN": -2.4, "PBEsol": -2.6, "RPBE": -2.4}}, "r²SCAN relaxation volume": -4.3, "in r²SCAN": {"parts": [{"part": "Ni vacancy", "site's multiplicity and symmetry": "4, .m.", "neighbours": {"Si": "1 at 2.09, 3 at 2.18, 1 at 2.70", "Ni": "1 at 2.40, 2 at 2.54, 1 at 2.62, 4 at 2.66"}, "neighbours in the perfect cell": {"Si": "4 at 2.30, 1 at 2.69", "Ni": "2 at 2.54, 1 at 2.56, 1 at 2.61, 2 at 2.64, 2 at 2.69"}, "neighbours' mean Bader charges": {"Si": 0.55, "Ni": -0.3}}]}, "structure": {"elements, in order": "Si48Ni95", "positions": [[3.92, 0.9244, 0.9071], [10.9223, 2.7644, -0.8081], [11.2812, 0.9243, -4.3076], [13.382, 2.692, -2.782], [8.7828, 0.9244, 0.8275], [15.8064, 2.7659, -0.8073], [6.1549, 0.9244, 2.7361], [18.3032, 2.7685, -2.6961], [8.8191, 4.6104, 0.8098], [5.9771, 6.471, -7.8137], [16.2369, 4.626, -4.3071], [8.4467, 6.4755, -9.7096], [8.8192, 8.331, -6.199], [15.8064, 10.1756, -7.816], [6.374, 8.3154, -4.3071], [8.4398, 10.1729, -2.6962], [13.7954, 0.9243, 0.7767], [10.9219, 2.7693, -7.8095], [11.3218, 0.9244, 2.7026], [3.4947, 2.7722, -2.6962], [13.7507, 4.6284, -6.2051], [10.8917, 6.4597, -0.8068], [11.2975, 4.62, -4.3115], [13.3526, 6.4598, -2.7086], [13.7695, 4.615, 0.792], [10.8916, 6.4818, -7.8156], [11.2966, 4.6205, 2.6965], [3.4895, 6.4817, -2.7086], [13.7694, 8.3265, -6.2167], [10.9219, 10.1722, -0.8007], [11.2964, 8.3211, -4.3124], [13.358, 10.1693, -2.6961], [3.8875, 8.3131, -6.205], [10.9222, 10.1771, -7.817], [1.4339, 8.3214, -4.3116], [13.3823, 10.2492, -9.7907], [8.8106, 0.9244, -6.1953], [5.9375, 2.771, -0.7913], [6.3639, 0.9244, -4.3052], [8.4276, 2.771, -2.6861], [8.8314, 4.6218, -6.2078], [5.977, 6.4705, -0.8049], [6.3599, 4.6212, -4.3081], [8.4468, 6.466, -2.7008], [8.8313, 8.3196, 0.8009], [5.9375, 10.1705, -7.8], [16.2232, 8.3202, -4.308], [8.4274, 10.1705, -9.6949], [14.5609, 0.9243, -1.6], [10.0704, 2.7694, -5.5783], [12.0996, 0.9243, -2.0774], [12.5343, 2.7629, -4.9492], [10.6969, 2.7681, -3.0947], [1.665, 0.9244, 0.4398], [13.2115, 2.7578, -0.4539], [9.6553, 0.9244, 5.5917], [5.1259, 2.7774, 1.4805], [17.0423, 0.9244, -2.0942], [7.5904, 2.7296, 2.0912], [9.0691, 0.9244, 3.0959], [15.6438, 2.8036, -3.0742], [6.5, 0.9244, 0.4565], [8.2187, 2.7697, -7.4273], [9.6578, 4.6136, -8.4499], [15.0056, 6.4717, -5.571], [17.0645, 4.6408, -2.0525], [17.4741, 6.4753, -4.944], [9.0218, 4.6151, 3.0872], [15.6268, 6.4704, -3.0889], [6.5532, 4.621, 0.4197], [8.2491, 6.476, -7.4254], [9.6579, 8.3279, -1.4411], [5.1259, 10.1641, -5.5283], [7.2013, 8.3005, -2.0524], [7.5904, 10.2119, -4.9176], [9.0217, 8.3264, -3.9216], [5.7809, 10.1378, -3.0743], [6.5533, 8.3205, -6.589], [18.0819, 10.1718, -7.4273], [4.7087, 0.9244, -1.444], [10.0703, 2.766, 1.4328], [2.255, 0.9244, -2.0477], [12.5463, 2.7781, 2.0427], [13.9448, 0.9244, 3.081], [10.7154, 2.7745, 3.9209], [11.5181, 0.9244, 0.4211], [3.3328, 2.7635, -0.3976], [14.5942, 4.6366, -1.4522], [10.0731, 6.482, -5.5656], [12.1321, 4.5874, -2.0687], [12.5412, 6.4695, -4.954], [13.9495, 4.6065, -3.9237], [10.7156, 6.4657, -3.0889], [11.4796, 4.6307, -6.5964], [13.1639, 6.4645, -0.4241], [4.7193, 4.6291, -1.4414], [10.0731, 6.4594, 1.4431], [2.2592, 4.6232, -2.0603], [2.678, 6.4721, -4.9539], [4.0875, 4.6203, -3.9238], [10.7155, 6.4758, -10.0976], [11.5005, 4.6117, 0.4116], [13.1639, 6.4771, -7.4329], [4.7193, 8.3125, -8.4501], [10.0703, 10.1755, -5.576], [12.1224, 8.3183, -2.0604], [12.5464, 10.1633, -4.966], [13.9508, 8.3212, -3.9238], [10.7152, 10.167, -3.0878], [11.5004, 8.3298, -6.5973], [3.3328, 10.178, -7.4063], [14.5942, 8.3049, -8.4611], [10.0703, 10.1721, -12.5871], [12.1321, 8.354, -9.0777], [2.6711, 10.1784, -4.9491], [4.0866, 8.3349, -3.9237], [10.6967, 10.1733, -10.1035], [11.4796, 8.3108, 0.4124], [13.2113, 10.1836, -7.4627], [9.6445, 0.9244, -1.4125], [15.0108, 2.7702, 1.4431], [7.1743, 0.9244, -2.0374], [7.6094, 2.7715, -4.9407], [9.013, 0.9244, -3.9098], [5.769, 2.7716, -3.0835], [16.4015, 0.9244, 0.4017], [8.2056, 2.7678, -0.4034], [9.6548, 4.6028, -1.4373], [5.1425, 6.4697, -5.571], [7.1844, 4.6249, -2.0628], [7.611, 6.466, -4.944], [9.0265, 4.6164, -3.9207], [5.7637, 6.471, -3.0889], [6.5576, 4.6189, -6.5931], [8.249, 6.4654, -0.4167], [9.6547, 8.3387, -8.4461], [15.0108, 10.1713, -5.5657], [7.1843, 8.3165, -9.0715], [17.4726, 10.17, -4.9408], [9.0262, 8.3251, -10.9295], [5.7692, 10.17, -10.0923], [16.4208, 8.3225, -6.593], [8.2056, 10.1737, -7.4122]]}}, {"defect": "Ni vacancy", "stoichiometric": {"effective formation energy, eV": {"r²SCAN": 0.89, "PBEsol": 0.98, "RPBE": 0.82}, "log10 of its share of the sites at 400 °C": {"r²SCAN": -7.2, "PBEsol": -7.9, "RPBE": -6.7}}, "0.2 at.% more Ni": {"effective formation energy, eV": {"r²SCAN": 1.18, "PBEsol": 1.28, "RPBE": 1.09}, "log10 of its share of the sites at 400 °C": {"r²SCAN": -8.7, "PBEsol": -9.5, "RPBE": -8.1}}, "0.2 at.% more Si": {"effective formation energy, eV": {"r²SCAN": 0.02, "PBEsol": 0.18, "RPBE": 0.03}, "log10 of its share of the sites at 400 °C": {"r²SCAN": -2.8, "PBEsol": -3.5, "RPBE": -2.8}}, "r²SCAN relaxation volume": -3.2, "in r²SCAN": {"parts": [{"part": "Ni vacancy", "site's multiplicity and symmetry": "4, .m.", "neighbours": {"Si": "2 at 2.22, 1 at 2.37, 2 at 2.52", "Ni": "1 at 2.47, 4 at 2.51, 1 at 2.63, 2 at 2.71"}, "neighbours in the perfect cell": {"Si": "2 at 2.32, 1 at 2.39, 2 at 2.55", "Ni": "4 at 2.54, 1 at 2.56, 1 at 2.61, 2 at 2.69"}, "neighbours' mean Bader charges": {"Si": 0.57, "Ni": -0.35}}]}}, {"defect": "Si vacancy", "stoichiometric": {"effective formation energy, eV": {"r²SCAN": 0.97, "PBEsol": 1.13, "RPBE": 0.85}, "log10 of its share of the sites at 400 °C": {"r²SCAN": -8.3, "PBEsol": -9.5, "RPBE": -7.4}}, "0.2 at.% more Ni": {"effective formation energy, eV": {"r²SCAN": 0.39, "PBEsol": 0.52, "RPBE": 0.31}, "log10 of its share of the sites at 400 °C": {"r²SCAN": -5.3, "PBEsol": -6.3, "RPBE": -4.8}}, "0.2 at.% more Si": {"effective formation energy, eV": {"r²SCAN": 2.7, "PBEsol": 2.72, "RPBE": 2.43}, "log10 of its share of the sites at 400 °C": {"r²SCAN": -17.1, "PBEsol": -18.2, "RPBE": -15.2}}, "r²SCAN relaxation volume": -5.9, "in r²SCAN": {"parts": [{"part": "Si vacancy", "neighbours": {"Ni": "1 at 2.17, 1 at 2.21, 2 at 2.22, 2 at 2.31, 1 at 2.45, 2 at 2.58, 1 at 2.69"}, "neighbours in the perfect cell": {"Ni": "4 at 2.30, 2 at 2.32, 1 at 2.39, 2 at 2.55, 1 at 2.69"}, "neighbours' mean Bader charges": {"Ni": -0.24}}]}, "structure": {"elements, in order": "Si47Ni96", "positions": [[10.903, 2.7723, -0.8053], [11.3721, 0.9243, -4.3227], [13.3377, 2.7598, -2.7273], [8.815, 0.9244, 0.8087], [15.8179, 2.7692, -0.8039], [6.2432, 0.9242, 2.6718], [18.3094, 2.7637, -2.696], [8.8174, 4.6159, 0.8062], [5.9708, 6.471, -7.8153], [16.2149, 4.5986, -4.3197], [8.4256, 6.466, -9.7075], [8.8176, 8.3254, -6.2024], [15.8179, 10.1722, -7.8126], [6.3515, 8.3429, -4.3196], [8.4464, 10.1777, -2.6959], [13.7708, 0.9244, 0.7918], [10.972, 2.7433, -7.797], [11.321, 0.9244, 2.7082], [3.5096, 2.7712, -2.6808], [13.777, 4.5911, -6.2203], [10.8962, 6.4774, -0.8068], [11.2803, 4.6235, -4.3072], [13.367, 6.4675, -2.7013], [13.7618, 4.6247, 0.8012], [10.8962, 6.4641, -7.8155], [11.2942, 4.6245, 2.6993], [3.5037, 6.4739, -2.7014], [13.7618, 8.3168, -6.2074], [10.9724, 10.1982, -0.7882], [11.2944, 8.317, -4.3093], [13.3723, 10.1703, -2.6806], [3.9137, 8.3503, -6.2201], [10.903, 10.1692, -7.8139], [1.4169, 8.3178, -4.3072], [13.3374, 10.1817, -9.7361], [8.8284, 0.9244, -6.2034], [5.884, 2.7419, -0.7553], [6.3547, 0.9243, -4.2994], [8.4298, 2.7649, -2.6968], [8.8299, 4.6118, -6.2054], [5.9709, 6.4705, -0.8066], [6.3675, 4.6214, -4.3068], [8.4258, 6.4754, -2.6987], [8.8301, 8.3296, 0.8034], [5.8846, 10.1995, -7.7642], [16.2306, 8.3202, -4.3067], [8.4299, 10.1766, -9.7055], [14.5723, 0.9244, -1.4697], [10.0846, 2.7615, -5.5831], [12.0979, 0.9244, -2.0423], [12.5343, 2.828, -4.9742], [13.8467, 0.9243, -3.9965], [10.697, 2.7663, -3.0885], [1.7523, 0.9244, 0.4545], [13.1776, 2.7728, -0.4267], [9.6674, 0.9242, 5.5838], [5.1354, 2.7521, 1.482], [17.0442, 0.9243, -2.0916], [7.61, 2.7445, 2.0847], [9.065, 0.9243, 3.088], [15.6055, 2.766, -3.079], [6.5654, 0.9244, 0.4304], [8.2233, 2.7642, -7.4292], [9.6619, 4.5919, -8.4416], [15.0048, 6.4594, -5.5735], [17.0488, 4.6115, -2.0676], [17.4691, 6.4621, -4.9465], [9.0246, 4.6166, 3.088], [15.6391, 6.462, -3.0916], [6.5512, 4.6125, 0.4118], [8.2419, 6.4643, -7.4257], [9.662, 8.3498, -1.4326], [5.1354, 10.1892, -5.5268], [7.1856, 8.3299, -2.0676], [7.61, 10.1969, -4.924], [9.0248, 8.3248, -3.9207], [5.742, 10.1753, -3.0788], [6.5514, 8.3288, -6.5968], [18.0865, 10.1773, -7.4291], [4.7218, 0.9243, -1.502], [10.0729, 2.7752, 1.4409], [2.2575, 0.9246, -2.0467], [12.5437, 2.7818, 2.0613], [13.9442, 0.9243, 3.0762], [10.7143, 2.7755, 3.9307], [11.4927, 0.9244, 0.4261], [3.3677, 2.722, -0.3978], [14.5806, 4.6303, -1.4417], [10.0733, 6.4677, -5.5709], [12.1129, 4.6184, -2.0686], [12.54, 6.468, -4.9461], [13.9538, 4.6207, -3.9275], [10.6893, 6.4699, -3.0869], [11.5031, 4.6158, -6.5918], [13.1673, 6.4806, -0.4165], [4.7203, 4.627, -1.4543], [10.0732, 6.4736, 1.4378], [2.2563, 4.6283, -2.0713], [2.6767, 6.4734, -4.946], [4.0962, 4.6212, -3.9238], [10.6892, 6.4714, -10.0956], [11.4901, 4.6245, 0.4158], [13.1672, 6.4608, -7.4253], [4.7203, 8.3147, -8.4627], [10.0729, 10.1663, -5.5678], [12.1195, 8.3129, -2.0712], [12.5437, 10.1597, -4.9476], [13.9593, 8.3203, -3.9236], [10.7145, 10.166, -3.0781], [11.49, 8.3169, -6.5929], [3.3679, 10.2197, -7.4066], [14.5806, 8.3111, -8.4504], [10.0847, 10.18, -12.5919], [12.1128, 8.3229, -9.0773], [2.671, 10.1134, -4.9742], [4.0904, 8.3208, -3.9274], [10.6971, 10.175, -10.0972], [11.5032, 8.3256, 0.4171], [13.1776, 10.1686, -7.4354], [9.635, 0.9243, -1.4217], [15.0115, 2.7751, 1.4443], [7.1853, 0.9243, -2.0563], [7.617, 2.7627, -4.942], [9.0709, 0.9244, -3.9288], [5.7854, 2.7765, -3.0745], [16.4174, 0.9244, 0.4178], [8.1951, 2.7748, -0.4186], [9.6443, 4.6181, -1.4327], [5.1416, 6.482, -5.5734], [7.1846, 4.6263, -2.0577], [7.6059, 6.4795, -4.9464], [9.0145, 4.6188, -3.9212], [5.7758, 6.4795, -3.0916], [6.5584, 4.623, -6.5907], [8.242, 6.4772, -0.417], [9.6443, 8.3233, -8.4415], [15.0114, 10.1664, -5.5644], [7.1846, 8.3153, -9.0665], [17.4802, 10.1787, -4.942], [9.0144, 8.3227, -10.9299], [5.785, 10.165, -10.0832], [16.4217, 8.3185, -6.5906], [8.1954, 10.1667, -7.4272]]}}, {"defect": "Ni on Si's site", "stoichiometric": {"effective formation energy, eV": {"r²SCAN": 0.87, "PBEsol": 0.91, "RPBE": 0.8}, "log10 of its share of the sites at 400 °C": {"r²SCAN": -7.2, "PBEsol": -7.4, "RPBE": -6.7}}, "0.2 at.% more Ni": {"effective formation energy, eV": {"r²SCAN": 0.0, "PBEsol": 0.0, "RPBE": 0.0}, "log10 of its share of the sites at 400 °C": {"r²SCAN": -2.7, "PBEsol": -2.7, "RPBE": -2.7}}, "0.2 at.% more Si": {"effective formation energy, eV": {"r²SCAN": 3.46, "PBEsol": 3.3, "RPBE": 3.17}, "log10 of its share of the sites at 400 °C": {"r²SCAN": -20.4, "PBEsol": -20.6, "RPBE": -18.4}}, "r²SCAN relaxation volume": -0.6, "in r²SCAN": {"parts": [{"part": "Ni on Si's site", "neighbours": {"Ni": "5 at 2.36, 1 at 2.39, 1 at 2.43, 1 at 2.50, 2 at 2.66", "Si": "1 at 2.82"}, "Bader charge": -0.03, "Bader volume": 10.6}]}, "structure": {"elements, in order": "Si47Ni97", "positions": [[10.8957, 2.7681, -0.7994], [11.3757, 0.9243, -4.3198], [13.3269, 2.7838, -2.7033], [8.8053, 0.9244, 0.8081], [15.8333, 2.7665, -0.8011], [6.1829, 0.9243, 2.6448], [18.3006, 2.7631, -2.7004], [8.8235, 4.6128, 0.8063], [5.9828, 6.4588, -7.8221], [16.2353, 4.6107, -4.3133], [8.4319, 6.4713, -9.7101], [8.8236, 8.3286, -6.2024], [15.8332, 10.1749, -7.8098], [6.3721, 8.3308, -4.3133], [8.4373, 10.1783, -2.7003], [13.7566, 0.9244, 0.7895], [10.9169, 2.7598, -7.8032], [11.3244, 0.9244, 2.7138], [3.5045, 2.7717, -2.7122], [13.7495, 4.6323, -6.2168], [10.8815, 6.4678, -0.8034], [11.3063, 4.6186, -4.3032], [13.3698, 6.4723, -2.7019], [13.7578, 4.62, 0.8022], [10.8815, 6.4737, -7.8122], [11.2862, 4.624, 2.7005], [3.5066, 6.4691, -2.7019], [13.7578, 8.3214, -6.2065], [10.9173, 10.1817, -0.7945], [11.2862, 8.3174, -4.3083], [13.3675, 10.1698, -2.7122], [3.8864, 8.3091, -6.2166], [10.8956, 10.1734, -7.8081], [1.4428, 8.3227, -4.3033], [13.327, 10.1576, -9.712], [8.8548, 0.9244, -6.2043], [5.869, 2.7522, -0.7518], [6.3567, 0.9243, -4.297], [8.4352, 2.7634, -2.6976], [8.8375, 4.6162, -6.2035], [5.9827, 6.4826, -0.8133], [6.3714, 4.6163, -4.3079], [8.4321, 6.4701, -2.7013], [8.8374, 8.3252, 0.8052], [5.8695, 10.1891, -7.7606], [16.2345, 8.3252, -4.3078], [8.4353, 10.1781, -9.7063], [14.5797, 0.9243, -1.4386], [10.0849, 2.7729, -5.5638], [12.0961, 0.9243, -2.0158], [12.5517, 2.8089, -4.9817], [13.8318, 0.9244, -3.8812], [10.7113, 2.7659, -3.0848], [1.6674, 0.9243, 0.4234], [13.167, 2.7757, -0.4178], [9.6535, 0.9242, 5.5668], [5.173, 2.8812, 1.4984], [17.0388, 0.9244, -2.1013], [7.6092, 2.7229, 2.0926], [9.0764, 0.9244, 3.0855], [15.6008, 2.7686, -3.069], [6.5541, 0.9243, 0.4228], [8.2393, 2.7674, -7.4268], [9.6532, 4.6097, -8.4521], [15.0092, 6.4733, -5.5802], [17.0496, 4.6171, -2.0656], [17.4754, 6.4759, -4.9448], [9.0149, 4.6185, 3.0863], [15.6436, 6.4676, -3.0945], [6.5732, 4.6411, 0.4025], [8.2521, 6.4676, -7.4254], [9.6532, 8.3319, -1.4431], [5.173, 10.0603, -5.5104], [7.1863, 8.3242, -2.0656], [7.6092, 10.2185, -4.9161], [9.0149, 8.3229, -3.9223], [5.7376, 10.1728, -3.069], [6.5734, 8.3003, -6.6061], [18.1023, 10.1741, -7.4268], [4.7069, 0.9243, -1.5468], [10.0664, 2.773, 1.4435], [2.247, 0.9245, -2.0576], [12.5376, 2.7868, 2.0578], [13.9455, 0.9244, 3.0568], [10.7065, 2.7804, 3.9269], [11.4793, 0.9244, 0.4354], [3.3107, 2.8047, -0.4506], [14.5835, 4.6219, -1.4377], [10.0741, 6.4737, -5.561], [12.1118, 4.6291, -2.0537], [12.5425, 6.4765, -4.948], [13.9529, 4.6356, -3.918], [10.7011, 6.4696, -3.0858], [11.4797, 4.6269, -6.5934], [13.155, 6.4644, -0.4224], [4.7291, 4.6505, -1.4566], [10.074, 6.4678, 1.4477], [2.2559, 4.6273, -2.0673], [2.6793, 6.465, -4.948], [4.1019, 4.6215, -3.9275], [10.701, 6.4718, -10.0946], [11.4817, 4.6197, 0.4204], [13.155, 6.4771, -7.4312], [4.7291, 8.291, -8.4652], [10.0664, 10.1685, -5.5652], [12.1191, 8.3141, -2.0672], [12.5376, 10.1546, -4.9509], [13.965, 8.3199, -3.9274], [10.7065, 10.1611, -3.0819], [11.4816, 8.3217, -6.5884], [3.3109, 10.1369, -7.4594], [14.5835, 8.3196, -8.4465], [10.0849, 10.1685, -12.5727], [12.1118, 8.3123, -9.0626], [2.6885, 10.1324, -4.9817], [4.0897, 8.3058, -3.9179], [10.7113, 10.1754, -10.0936], [11.4799, 8.3146, 0.4154], [13.167, 10.1657, -7.4265], [9.629, 0.9244, -1.4202], [15.0122, 2.7705, 1.4395], [7.1813, 0.9243, -2.0556], [7.618, 2.7605, -4.9407], [9.075, 0.9244, -3.9247], [5.785, 2.7792, -3.0756], [16.4389, 0.9244, 0.4217], [8.1861, 2.7765, -0.4202], [9.6446, 4.6073, -1.4365], [5.1461, 6.468, -5.5802], [7.1905, 4.6259, -2.0644], [7.6123, 6.4656, -4.9448], [9.0322, 4.6159, -3.9214], [5.7804, 6.4738, -3.0945], [6.5678, 4.6162, -6.5901], [8.252, 6.4738, -0.4166], [9.6446, 8.3341, -8.4453], [15.0121, 10.171, -5.5692], [7.1905, 8.3157, -9.0732], [17.4812, 10.1809, -4.9408], [9.0321, 8.3256, -10.9302], [5.7848, 10.1623, -10.0844], [16.4308, 8.3253, -6.5901], [8.1862, 10.165, -7.4288], [4.078, 0.9244, 0.7637]]}}, {"defect": "Si on Ni's site", "stoichiometric": {"effective formation energy, eV": {"r²SCAN": 2.47, "PBEsol": 2.34, "RPBE": 2.24}, "log10 of its share of the sites at 400 °C": {"r²SCAN": -17.1, "PBEsol": -16.1, "RPBE": -15.4}}, "0.2 at.% more Ni": {"effective formation energy, eV": {"r²SCAN": 3.34, "PBEsol": 3.24, "RPBE": 3.05}, "log10 of its share of the sites at 400 °C": {"r²SCAN": -21.6, "PBEsol": -20.8, "RPBE": -19.4}}, "0.2 at.% more Si": {"effective formation energy, eV": {"r²SCAN": -0.11, "PBEsol": -0.05, "RPBE": -0.12}, "log10 of its share of the sites at 400 °C": {"r²SCAN": -3.9, "PBEsol": -3.0, "RPBE": -3.7}}, "r²SCAN relaxation volume": 2.9, "in r²SCAN": {"parts": [{"part": "Si on Ni's site", "site's multiplicity and symmetry": "4, .m.", "neighbours": {"Ni": "1 at 2.30, 1 at 2.39, 1 at 2.42, 4 at 2.49, 1 at 2.84", "Si": "2 at 2.50, 2 at 2.58, 1 at 2.76"}, "Bader charge": 0.33, "Bader volume": 11.0}]}, "structure": {"elements, in order": "Si49Ni95", "positions": [[3.9011, 0.9244, 0.7619], [10.9728, 2.7713, -0.8002], [11.3148, 0.9244, -4.3184], [13.2392, 2.8608, -2.811], [8.8206, 0.9245, 0.8126], [15.8408, 2.8339, -0.7512], [6.343, 0.9244, 2.6896], [18.2877, 2.7596, -2.6807], [8.8205, 4.6113, 0.8114], [5.9746, 6.4813, -7.8191], [16.2276, 4.6208, -4.3027], [8.4256, 6.4714, -9.7041], [8.8206, 8.3303, -6.1973], [15.8408, 10.1075, -7.76], [6.3645, 8.3207, -4.3028], [8.4245, 10.182, -2.6808], [13.7735, 0.9244, 0.9199], [10.893, 2.7738, -7.8135], [11.302, 0.9244, 2.6988], [3.4804, 2.7853, -2.7176], [13.7649, 4.6275, -6.2305], [10.8801, 6.4667, -0.8012], [11.2911, 4.6362, -4.3124], [13.3748, 6.49, -2.7078], [13.7636, 4.6086, 0.7772], [10.8802, 6.4749, -7.81], [11.2843, 4.6113, 2.6959], [3.5115, 6.4516, -2.7078], [13.7638, 8.3329, -6.2316], [10.8931, 10.1677, -0.8047], [11.2843, 8.3303, -4.3129], [13.3436, 10.1563, -2.7176], [3.9018, 8.3141, -6.2306], [10.9729, 10.1703, -7.8089], [1.4279, 8.3054, -4.3124], [13.2393, 10.0806, -9.8199], [8.8237, 0.9245, -6.1883], [5.9581, 2.7736, -0.7975], [6.354, 0.9244, -4.2956], [8.4603, 2.7682, -2.6837], [8.8423, 4.6298, -6.1956], [5.9746, 6.4603, -0.8103], [6.3724, 4.6173, -4.2954], [8.4255, 6.4702, -2.6954], [8.8422, 8.3118, 0.8132], [5.9581, 10.168, -7.8063], [16.2356, 8.3242, -4.2953], [8.4604, 10.1735, -9.6924], [14.5615, 0.9243, -1.7235], [10.067, 2.7768, -5.5629], [12.1961, 0.9244, -2.0319], [12.518, 2.7901, -5.0153], [13.892, 0.9244, -3.9274], [10.7458, 2.7694, -3.0877], [1.6144, 0.9245, 0.4105], [13.3286, 2.6799, -0.4754], [9.6335, 0.9244, 5.5709], [5.1295, 2.769, 1.4532], [16.964, 0.9244, -2.0212], [7.5975, 2.7672, 2.0798], [9.0111, 0.9245, 3.0995], [15.5764, 2.7656, -3.0579], [6.547, 0.9244, 0.4184], [8.2352, 2.7738, -7.407], [9.6469, 4.617, -8.45], [15.0007, 6.4772, -5.5717], [17.0476, 4.6155, -2.0643], [17.4744, 6.4647, -4.9422], [9.0104, 4.6091, 3.0954], [15.6479, 6.4774, -3.0913], [6.5464, 4.6178, 0.423], [8.2514, 6.4826, -7.4222], [9.6468, 8.3247, -1.4412], [5.1295, 10.1726, -5.5556], [7.1844, 8.3261, -2.0641], [7.5976, 10.1743, -4.929], [9.0103, 8.3325, -3.9133], [5.7134, 10.1759, -3.0579], [6.5464, 8.3237, -6.5858], [18.0983, 10.1678, -7.407], [4.7293, 0.9244, -1.4449], [10.0723, 2.7665, 1.4293], [2.2455, 0.9245, -2.0483], [12.5459, 2.7772, 2.0241], [13.9366, 0.9244, 3.1456], [10.7011, 2.7659, 3.9144], [11.5201, 0.9245, 0.4169], [3.3103, 2.7781, -0.4411], [14.5864, 4.6454, -1.4608], [10.0686, 6.4816, -5.5601], [12.1121, 4.67, -2.0501], [12.5283, 6.4845, -4.9561], [13.9565, 4.6601, -3.9505], [10.6891, 6.4844, -3.0908], [11.4817, 4.6297, -6.598], [13.162, 6.4698, -0.4243], [4.7214, 4.6246, -1.46], [10.0686, 6.4601, 1.4486], [2.2473, 4.6231, -2.0675], [2.6651, 6.457, -4.9562], [4.0933, 4.6179, -3.9414], [10.6892, 6.4572, -10.0996], [11.4994, 4.6192, 0.4185], [13.162, 6.4717, -7.433], [4.7214, 8.3169, -8.4688], [10.0725, 10.1752, -5.5794], [12.1106, 8.3185, -2.0676], [12.546, 10.1644, -4.9848], [13.9565, 8.3237, -3.9414], [10.7012, 10.1757, -3.0943], [11.4995, 8.3225, -6.5902], [3.3104, 10.1635, -7.4499], [14.5865, 8.2961, -8.4695], [10.067, 10.1648, -12.5717], [12.1121, 8.2716, -9.0589], [2.6547, 10.1515, -5.0154], [4.0934, 8.2814, -3.9506], [10.7458, 10.1722, -10.0965], [11.4818, 8.3118, 0.4108], [13.3285, 10.2615, -7.4841], [9.6803, 0.9245, -1.4176], [15.0219, 2.7818, 1.4588], [7.1992, 0.9244, -2.0575], [7.6159, 2.7682, -4.9213], [9.0485, 0.9244, -3.9068], [5.7665, 2.7719, -3.0747], [16.4075, 0.9243, 0.43], [8.2231, 2.7642, -0.41], [9.6602, 4.5927, -1.4253], [5.1375, 6.4642, -5.5718], [7.1945, 4.6132, -2.0508], [7.6112, 6.4769, -4.9423], [9.0267, 4.6227, -3.9085], [5.7847, 6.4641, -3.0913], [6.581, 4.6615, -6.5761], [8.2514, 6.459, -0.4134], [9.6602, 8.3489, -8.434], [15.0219, 10.1598, -5.5501], [7.1946, 8.3284, -9.0595], [17.479, 10.1733, -4.9213], [9.0268, 8.3189, -10.9172], [5.7665, 10.1696, -10.0834], [16.4441, 8.28, -6.5759], [8.2231, 10.1774, -7.4187]]}}, {"defect": "Si on Ni's site", "stoichiometric": {"effective formation energy, eV": {"r²SCAN": 2.69, "PBEsol": 2.59, "RPBE": 2.42}, "log10 of its share of the sites at 400 °C": {"r²SCAN": -18.4, "PBEsol": -17.7, "RPBE": -16.4}}, "0.2 at.% more Ni": {"effective formation energy, eV": {"r²SCAN": 3.56, "PBEsol": 3.5, "RPBE": 3.23}, "log10 of its share of the sites at 400 °C": {"r²SCAN": -22.9, "PBEsol": -22.4, "RPBE": -20.4}}, "0.2 at.% more Si": {"effective formation energy, eV": {"r²SCAN": 0.1, "PBEsol": 0.2, "RPBE": 0.06}, "log10 of its share of the sites at 400 °C": {"r²SCAN": -5.2, "PBEsol": -4.5, "RPBE": -4.7}}, "r²SCAN relaxation volume": 3.7, "in r²SCAN": {"parts": [{"part": "Si on Ni's site", "site's multiplicity and symmetry": "4, .m.", "neighbours": {"Ni": "1 at 2.41, 2 at 2.45, 2 at 2.49, 1 at 2.54, 2 at 2.63", "Si": "4 at 2.45, 1 at 2.97"}, "Bader charge": 0.19, "Bader volume": 11.4}]}}, {"defect": "Ni interstitial", "stoichiometric": {"effective formation energy, eV": {"r²SCAN": 3.33, "PBEsol": 3.31, "RPBE": 3.0}, "log10 of its share of the sites at 400 °C": {"r²SCAN": -22.0, "PBEsol": -21.9, "RPBE": -19.5}}, "0.2 at.% more Ni": {"effective formation energy, eV": {"r²SCAN": 3.04, "PBEsol": 3.01, "RPBE": 2.73}, "log10 of its share of the sites at 400 °C": {"r²SCAN": -20.5, "PBEsol": -20.3, "RPBE": -18.2}}, "0.2 at.% more Si": {"effective formation energy, eV": {"r²SCAN": 4.19, "PBEsol": 4.11, "RPBE": 3.79}, "log10 of its share of the sites at 400 °C": {"r²SCAN": -26.4, "PBEsol": -26.3, "RPBE": -23.4}}, "r²SCAN relaxation volume": 16.4, "in r²SCAN": {"parts": [{"part": "Ni interstitial", "neighbours": {"Si": "1 at 2.06, 2 at 2.19", "Ni": "1 at 2.14, 1 at 2.28, 2 at 2.47, 2 at 2.54"}, "Bader charge": -0.93, "Bader volume": 11.7}], "dumbbell": "Ni and Ni share Ni's site, 2.14 Å apart along about ⟨001⟩.", "other atoms far off any site, with that distance": [["Ni", 1.05], ["Ni", 0.69]]}}, {"defect": "Ni interstitial", "stoichiometric": {"effective formation energy, eV": {"r²SCAN": 3.33, "PBEsol": 3.42, "RPBE": 3.02}, "log10 of its share of the sites at 400 °C": {"r²SCAN": -22.4, "PBEsol": -23.1, "RPBE": -20.1}}, "0.2 at.% more Ni": {"effective formation energy, eV": {"r²SCAN": 3.04, "PBEsol": 3.12, "RPBE": 2.75}, "log10 of its share of the sites at 400 °C": {"r²SCAN": -21.0, "PBEsol": -21.5, "RPBE": -18.8}}, "0.2 at.% more Si": {"effective formation energy, eV": {"r²SCAN": 4.19, "PBEsol": 4.22, "RPBE": 3.81}, "log10 of its share of the sites at 400 °C": {"r²SCAN": -26.8, "PBEsol": -27.5, "RPBE": -24.0}}, "r²SCAN relaxation volume": 17.0, "in r²SCAN": {"parts": [{"part": "Ni interstitial", "neighbours": {"Si": "1 at 2.05, 1 at 2.18, 1 at 2.40", "Ni": "1 at 2.09, 1 at 2.22, 1 at 2.39, 1 at 2.58"}, "Bader charge": -0.71, "Bader volume": 11.3}], "dumbbell": "Ni and Ni share Ni's site, 2.10 Å apart along about ⟨010⟩.", "other atoms far off any site, with that distance": [["Ni", 1.07]]}, "structure": {"elements, in order": "Si48Ni97", "positions": [[4.0328, 1.0213, 0.7718], [10.9154, 2.7564, -0.8293], [10.8321, 1.0974, -4.3209], [13.4882, 2.7752, -2.6619], [8.8354, 0.9203, 0.7758], [15.8221, 2.7566, -0.7586], [6.6132, 0.9403, 2.7535], [18.302, 2.7804, -2.6992], [8.7954, 4.5845, 0.7859], [5.9341, 6.4701, -7.781], [16.2446, 4.6511, -4.2899], [8.3275, 6.4492, -9.7118], [8.8356, 8.3237, -6.2329], [15.907, 10.1683, -7.7644], [6.6131, 8.3035, -4.2554], [8.4533, 10.1684, -2.7034], [13.7196, 0.9025, 0.8168], [10.9121, 2.8153, -7.8646], [11.3055, 0.921, 2.6554], [3.4759, 2.7805, -2.6931], [13.747, 4.6372, -6.1725], [10.9125, 6.4287, -0.8558], [11.3115, 4.611, -4.3353], [13.3392, 6.4634, -2.6931], [13.7472, 4.6067, 0.8362], [10.9154, 6.4877, -7.8383], [11.3115, 4.633, 2.6735], [3.6247, 6.4687, -2.6618], [13.7194, 8.3413, -6.1919], [10.9075, 10.1684, -0.8226], [11.3054, 8.323, -4.3534], [13.3333, 10.1683, -2.6296], [4.033, 8.2227, -6.2369], [10.8971, 10.1684, -7.9148], [0.969, 8.1466, -4.3212], [13.4886, 10.1683, -9.8098], [8.9011, 0.9392, -6.2255], [5.9339, 2.7738, -0.7721], [6.3157, 0.9214, -4.2925], [8.3276, 2.7948, -2.703], [8.7956, 4.6594, -6.2229], [5.9588, 6.4873, -0.7585], [6.3812, 4.593, -4.2899], [8.4388, 6.4635, -2.6993], [8.901, 8.3046, 0.7831], [5.9079, 10.1683, -7.7598], [16.179, 8.3226, -4.2925], [8.3234, 10.1684, -9.6764], [14.6128, 0.8918, -1.3602], [10.0612, 2.8743, -5.6005], [12.1373, 0.9428, -2.2149], [12.5449, 2.6969, -4.8461], [14.3554, 1.0528, -3.8025], [10.5789, 2.8616, -3.0529], [1.5542, 1.0031, 0.3554], [13.1736, 2.758, -0.4139], [9.6748, 0.9463, 5.5265], [5.1726, 2.8575, 1.4953], [17.0937, 0.9259, -1.9807], [7.6467, 2.8165, 2.0303], [9.0384, 0.9303, 3.079], [15.7952, 2.8308, -3.0438], [6.5081, 0.9262, 0.4615], [8.2468, 2.7802, -7.4294], [9.6448, 4.626, -8.4402], [14.9842, 6.5004, -5.5462], [17.057, 4.6347, -2.0045], [17.4438, 6.447, -4.984], [9.0101, 4.6117, 3.0825], [15.6135, 6.4724, -3.0677], [6.5373, 4.6406, 0.4296], [8.2156, 6.4961, -7.4406], [9.6748, 8.2976, -1.4823], [5.117, 10.1683, -5.4616], [7.2306, 8.318, -1.9807], [7.6622, 10.1683, -4.992], [9.0383, 8.3136, -3.9298], [5.9266, 10.1683, -3.0451], [6.5083, 8.3177, -6.5474], [18.1881, 10.1682, -7.4212], [4.6763, 0.9169, -1.4406], [10.0928, 2.755, 1.4003], [2.2452, 0.9294, -2.0739], [12.5372, 2.768, 2.0513], [13.9184, 0.9118, 3.1009], [10.7114, 2.7833, 3.8819], [11.4813, 0.9032, 0.3414], [3.3063, 2.8138, -0.3977], [14.5872, 4.6106, -1.423], [10.0928, 6.489, -5.6083], [12.1231, 4.5936, -2.083], [12.5371, 6.476, -4.9573], [13.9645, 4.6263, -3.9045], [10.7113, 6.4606, -3.1268], [11.5086, 4.6437, -6.6131], [13.1698, 6.4302, -0.3978], [4.7239, 4.6333, -1.423], [10.0613, 6.3695, 1.408], [2.2598, 4.6503, -2.0829], [2.6818, 6.547, -4.8464], [4.1011, 4.6177, -3.9045], [10.5789, 6.3825, -10.062], [11.5089, 4.6002, 0.3958], [13.1735, 6.4859, -7.4227], [4.6764, 8.327, -8.4493], [10.098, 10.1684, -5.6173], [12.1084, 8.3145, -2.074], [12.542, 10.1683, -4.9733], [13.9185, 8.3322, -3.9079], [10.7203, 10.1684, -3.1175], [11.4812, 8.3408, -6.6675], [3.2719, 10.1682, -7.2758], [14.6128, 8.3521, -8.3689], [10.1479, 10.1684, -12.5886], [12.1374, 8.3012, -9.2239], [2.7189, 9.121, -4.7545], [4.4922, 8.1911, -3.8024], [10.5808, 10.1684, -10.1586], [11.4176, 8.2411, 0.3553], [13.1316, 10.1683, -7.4979], [9.6335, 0.9269, -1.5042], [14.9843, 2.7434, 1.4626], [7.1095, 0.9244, -1.9963], [7.5804, 2.7971, -4.9839], [8.7276, 0.9178, -3.8939], [5.7501, 2.7717, -3.0676], [16.4731, 0.9277, 0.4626], [8.2155, 2.7479, -0.4318], [9.6449, 4.6181, -1.4313], [5.1728, 6.3864, -5.5136], [7.1937, 4.6093, -2.0044], [7.6467, 6.4273, -4.9785], [9.0102, 4.6323, -3.9262], [5.9319, 6.4131, -3.0437], [6.5374, 4.6033, -6.5792], [8.2466, 6.4636, -0.4208], [9.6335, 8.3171, -8.513], [14.9833, 10.1683, -5.5882], [7.1096, 8.3197, -9.0053], [17.4247, 10.1684, -5.0101], [8.7277, 8.3263, -10.9028], [5.7317, 10.1684, -10.0808], [16.473, 8.3163, -6.5462], [8.2163, 10.1683, -7.4299], [2.7186, 0.1232, 2.2541]]}}, {"defect": "Si on Ni's site and Ni interstitial, which the Si interstitial can turn into", "stoichiometric": {"effective formation energy, eV": {"r²SCAN": 4.27, "PBEsol": 4.2, "RPBE": 3.83}, "log10 of its share of the sites at 400 °C": {"r²SCAN": -28.8, "PBEsol": -28.2, "RPBE": -25.5}}, "0.2 at.% more Ni": {"effective formation energy, eV": {"r²SCAN": 4.85, "PBEsol": 4.8, "RPBE": 4.37}, "log10 of its share of the sites at 400 °C": {"r²SCAN": -31.8, "PBEsol": -31.4, "RPBE": -28.2}}, "0.2 at.% more Si": {"effective formation energy, eV": {"r²SCAN": 2.55, "PBEsol": 2.61, "RPBE": 2.26}, "log10 of its share of the sites at 400 °C": {"r²SCAN": -20.0, "PBEsol": -19.5, "RPBE": -17.7}}, "r²SCAN relaxation volume": 17.5, "in r²SCAN": {"parts": [{"part": "Si on Ni's site", "site's multiplicity and symmetry": "4, .m.", "neighbours": {"Ni": "1 at 2.04, 1 at 2.14, 2 at 2.34, 1 at 2.36, 1 at 2.42", "Si": "2 at 2.46, 1 at 2.69, 2 at 2.70"}, "Bader charge": 0.93, "Bader volume": 8.7}, {"part": "Ni interstitial", "neighbours": {"Si": "1 at 2.04, 1 at 2.08, 2 at 2.21", "Ni": "1 at 2.22, 2 at 2.44, 2 at 2.53"}, "Bader charge": -1.43, "Bader volume": 12.5}], "the parts' distances from each other, from an antisite's lattice site": [1.36], "other atoms far off any site, with that distance": [["Si", 0.71], ["Ni", 0.65]]}, "structure": {"elements, in order": "Si49Ni96", "positions": [[4.0068, 0.8244, 0.6963], [10.8666, 2.7732, -0.7349], [11.1946, 0.8884, -4.244], [13.8083, 2.7732, -2.3611], [8.7985, 0.9258, 0.8035], [15.9082, 2.7731, -0.7782], [6.3679, 0.9076, 2.6798], [18.2967, 2.7732, -2.7191], [8.7984, 4.6206, 0.8036], [6.0364, 6.4809, -7.8074], [16.2314, 4.6387, -4.3291], [8.4564, 6.4713, -9.7032], [8.838, 8.3226, -6.1956], [15.8996, 10.1582, -7.8074], [6.3482, 8.3337, -4.3025], [8.4564, 10.1678, -2.6944], [13.7479, 0.904, 0.8097], [10.9305, 2.7732, -7.8255], [11.2924, 0.9129, 2.714], [3.4006, 2.7731, -2.8339], [13.8699, 4.7218, -6.3123], [10.9195, 6.4726, -0.7944], [11.1944, 4.6582, -4.2441], [13.3509, 6.4161, -2.7163], [13.748, 4.6423, 0.8097], [10.8842, 6.4963, -7.8276], [11.2924, 4.6334, 2.7141], [3.4844, 6.4937, -2.7215], [13.7489, 8.3319, -6.2021], [10.8841, 10.1425, -0.819], [11.3099, 8.3035, -4.3118], [13.3476, 10.1453, -2.7215], [3.8858, 8.3072, -6.2021], [10.9194, 10.1665, -7.8032], [1.4466, 8.3355, -4.3118], [13.3508, 10.2231, -9.7251], [8.8854, 0.9336, -6.2002], [5.9776, 2.7731, -0.8331], [6.3575, 0.9133, -4.3027], [7.995, 2.7731, -2.8009], [8.8856, 4.6127, -6.2001], [5.9387, 6.5079, -0.8053], [6.3575, 4.633, -4.3027], [8.4242, 6.5066, -2.6854], [8.838, 8.3164, 0.8132], [5.9388, 10.1312, -7.814], [16.2115, 8.3054, -4.3026], [8.4243, 10.1325, -9.6941], [2.6552, 2.7726, 1.3516], [14.6268, 0.8806, -1.3765], [10.1713, 2.7731, -5.4422], [12.1174, 0.9642, -2.0026], [12.1725, 2.7736, -3.6423], [13.9494, 1.0016, -3.9301], [10.1175, 2.7731, -2.7985], [1.6267, 0.896, 0.4151], [13.1409, 2.7732, -0.3097], [9.6895, 0.9245, 5.5535], [5.0786, 2.773, 1.4244], [17.0894, 0.9001, -2.039], [7.6144, 2.7731, 1.9898], [9.0191, 0.9248, 3.083], [15.852, 2.7732, -3.1257], [6.5178, 0.9208, 0.3985], [8.328, 2.7732, -7.432], [9.6896, 4.6219, -8.4639], [15.008, 6.5114, -5.5384], [17.0895, 4.6462, -2.039], [17.4714, 6.4724, -4.9311], [9.0192, 4.6215, 3.083], [15.6251, 6.4571, -3.0763], [6.5177, 4.6255, 0.3984], [8.2943, 6.4654, -7.413], [9.6471, 8.3038, -1.4413], [5.1448, 10.1276, -5.5383], [7.1843, 8.3433, -2.065], [7.6081, 10.1667, -4.9311], [9.0312, 8.3288, -3.9201], [5.7618, 10.182, -3.0762], [6.5715, 8.3139, -6.5828], [18.1576, 10.1736, -7.413], [4.7416, 0.8573, -1.5247], [10.0563, 2.7732, 1.4558], [2.2693, 0.9057, -2.0604], [12.501, 2.7732, 2.0369], [13.9389, 0.9026, 3.0622], [10.7151, 2.7731, 3.9138], [11.4754, 0.9109, 0.4447], [3.516, 2.7732, -0.6057], [14.627, 4.6657, -1.3764], [10.0726, 6.4864, -5.55], [12.1176, 4.5825, -2.0022], [12.5342, 6.4293, -4.9532], [13.9499, 4.5451, -3.9299], [10.689, 6.4886, -3.0688], [11.4903, 4.6499, -6.5933], [13.1635, 6.4733, -0.429], [4.7416, 4.689, -1.5246], [10.0615, 6.4647, 1.4456], [2.2694, 4.6405, -2.0605], [2.6724, 6.4872, -4.9643], [4.0757, 4.6437, -3.9465], [10.7206, 6.4885, -10.1066], [11.4754, 4.6354, 0.4448], [13.1588, 6.5226, -7.4492], [4.7267, 8.2822, -8.4581], [10.0615, 10.1744, -5.5631], [12.1213, 8.297, -2.0597], [12.5356, 10.1519, -4.9643], [13.9306, 8.2915, -3.9196], [10.7206, 10.1505, -3.0979], [11.4777, 8.3239, -6.5898], [3.2954, 10.1164, -7.4493], [14.5899, 8.3569, -8.458], [10.0726, 10.1527, -12.5587], [12.1213, 8.342, -9.0684], [2.671, 10.2099, -4.9534], [4.0672, 8.3477, -3.9196], [10.6892, 10.1506, -10.0776], [11.4778, 8.3151, 0.419], [13.1634, 10.1657, -7.4378], [9.6151, 0.8177, -1.3968], [14.9997, 2.7732, 1.4371], [7.1512, 0.8389, -2.0419], [7.5964, 2.7732, -5.0512], [8.9165, 0.8974, -3.9059], [5.7022, 2.7732, -3.1086], [16.4671, 0.9185, 0.4332], [8.279, 2.7732, -0.491], [9.6152, 4.7287, -1.3968], [5.1427, 6.4753, -5.5879], [7.1512, 4.7073, -2.0419], [7.5952, 6.4988, -4.9527], [8.9164, 4.6489, -3.9059], [5.751, 6.5044, -3.1041], [6.604, 4.6278, -6.5756], [8.1939, 6.4968, -0.3955], [9.6472, 8.3351, -8.4501], [15.0058, 10.1637, -5.588], [7.1843, 8.2958, -9.0737], [17.4584, 10.1402, -4.9527], [9.0312, 8.3103, -10.9288], [5.7509, 10.1345, -10.1129], [16.4347, 8.3252, -6.5828], [8.194, 10.1422, -7.4042]]}}, {"defect": "Si interstitial", "stoichiometric": {"effective formation energy, eV": {"r²SCAN": 4.82, "PBEsol": 4.79, "RPBE": 4.26}, "log10 of its share of the sites at 400 °C": {"r²SCAN": -32.3, "PBEsol": -32.0, "RPBE": -28.1}}, "0.2 at.% more Ni": {"effective formation energy, eV": {"r²SCAN": 5.4, "PBEsol": 5.39, "RPBE": 4.8}, "log10 of its share of the sites at 400 °C": {"r²SCAN": -35.2, "PBEsol": -35.2, "RPBE": -30.7}}, "0.2 at.% more Si": {"effective formation energy, eV": {"r²SCAN": 3.09, "PBEsol": 3.19, "RPBE": 2.69}, "log10 of its share of the sites at 400 °C": {"r²SCAN": -23.5, "PBEsol": -23.3, "RPBE": -20.3}}, "r²SCAN relaxation volume": 19.0, "in r²SCAN": {"parts": [{"part": "Si interstitial", "neighbours": {"Ni": "1 at 2.05, 1 at 2.14, 2 at 2.27, 2 at 2.37", "Si": "1 at 2.17, 2 at 2.39"}}], "dumbbell": "Si and Si share Si's site, 2.17 Å apart along about ⟨201⟩.", "other atoms far off any site, with that distance": [["Si", 0.89]]}}], "run_times": ["r²SCAN relaxation of the crystal, and its stresses in each functional, in our DFT code (12 atoms): 153 s on 16 vCPUs (AMD EPYC).", "r²SCAN relaxation in our DFT code, 11 runs (143 to 145 atoms): 8 to 16 s each on one H200.", "r²SCAN single point, with a search for lower electronic states, in our DFT code (144 atoms): 531 s on 16 vCPUs (AMD EPYC).", "PBEsol single point, with a search for lower electronic states, in our DFT code, 11 runs (143 to 145 atoms): 16 to 25 s each on one H200.", "RPBE single point, with a search for lower electronic states, in our DFT code, 11 runs (143 to 145 atoms): 17 to 28 s each on one H200.", "r²SCAN vibrations in our DFT code, 7 runs (143 to 145 atoms): 29 to 821 s each on one H200.", "search for forms on a learned potential, 6 runs (143 to 145 atoms): 42 to 205 s each on 16 vCPUs (AMD EPYC, Intel Xeon).", "r²SCAN single points on proposed structures in our DFT code, 6 runs (143 to 145 atoms): 9 to 18 s each on one H200.", "r²SCAN single point, with a search for lower electronic states, in our DFT code, 10 runs (143 to 145 atoms): 28 to 38 s each on one H200.", "r²SCAN vibrations, for some of the atoms, in our DFT code, 6 runs (145 atoms): 10,390 to 17,872 s each on 16 vCPUs (Intel Xeon)."]}